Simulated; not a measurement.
{"property": "how strain changes a point defect's energies", "host": "bixbyite In2O3", "formula": "In2O3", "defect": "F on a site of O", "symbol": "F_O", "method": "Plane-wave PAW DFT, in a supercell of 160 sites with one k-point away from Γ, Gaussian smearing of 0.01 eV and no symmetry, at 0 K and without vibrations, dispersion or spin–orbit coupling. Each charge starts from its own lowest site, structure and spin, which a search of many sites, rebonded shapes and random moves had found in r²SCAN and HSE06, without strain and with an older build. HSE06 relaxed the atoms to 0.005 eV/Å without strain, and to 0.01 at each strain of the series. DD-r²SCAN and r²SCAN each moved the atoms again, without strain. Each method has its own lattice and elastic constants, and its cutoff's middle is 510 eV in HSE06, 570 eV in DD-r²SCAN and 570 eV in r²SCAN. DD-r²SCAN is a dielectric-dependent global hybrid on r²SCAN, whose 23.2% of exact exchange is the inverse of r²SCAN's optical permittivity. Each relaxed cell was searched for lower electronic states. A strained one starts from the unstrained structure and magnetic order, so another form may come lower under strain. Dipoles come from the stress less the perfect supercell's, averaged over the defect's own symmetry. Charged formation energies have Kumagai and Oba's correction, with r²SCAN's static permittivity and its slope in the strain. Their dipoles take the band edge's own slope, in place of the program's estimated offset.", "known_error": "Against measurements, and as a share of their mean size, HSE06 missed the volumes of 12 dopants in Si, Ge, GaAs and diamond by 20% on average, the pressure shifts of 16 levels in Si, Ge, GaAs and InP by 19%, and the traceless dipoles of 6 defects in Si and diamond by 26%, with every clear sign right. Most of those levels' shifts are largely the band's own. No other host was checked, and so no oxide or nitride.", "definitions": "Strain and stress are positive in tension. The conventional cell's a lies along x and its b in the plane of x and y, and tensors are listed as xx, yy, zz, yz, xz and xy. The elastic dipole is minus the formation energy's slope in the strain, with the atoms' chemical potentials fixed. The relaxation volume is that energy's slope in the pressure, where 1 Å³ is 6.24 meV/GPa. It's the crystal's change of volume at a fixed number of sites. An atom's listed neighbours are only its nearest, and may leave out bonds that are over about a tenth longer. A charged defect's values depend on where its electrons go, and have the Fermi level tied to the valence band's top unless they name the conduction band. Where a strain splits either edge, dipoles and slopes take its mean, while the series takes the highest valence state and the lowest conduction one. Under biaxial strain the crystal is a film on the named plane with a free face, and under uniaxial stress a bar along the named direction with free sides, both by linear elasticity. Slopes are for the printed orientation under each equivalent plane or direction. The series takes at each sign the one that lowers the energy most, as if the defect could turn. The values hold only for the printed form and its copies under the host's symmetry. Any form on an unlike site or along an unlike bond wasn't strained, though it can lie close in energy and have slopes of the other sign.", "notes": [], "host_crystal": {"space_group": "Ia-3", "a_b_c_Å": {"HSE06": [10.139, 10.139, 10.139], "DD-r²SCAN": [10.079, 10.079, 10.079], "r²SCAN": [10.157, 10.157, 10.157]}, "volume_per_atom_Å3": {"HSE06": 13.03, "DD-r²SCAN": 12.8, "r²SCAN": 13.1}, "bulk_modulus_GPa": {"HSE06": 171, "DD-r²SCAN": 186, "r²SCAN": 169}, "elastic_constants_in_HSE06_GPa": {"C11": 260, "C12": 127, "C44": 67}, "band_gap_eV": {"HSE06": 2.64, "DD-r²SCAN": 3.67, "r²SCAN": 1.67}, "gap_under_pressure_meV_per_GPa": {"HSE06": 37.1, "DD-r²SCAN": 35.6, "r²SCAN": 33.7}, "dipole_to_add_per_unit_charge_for_the_conduction_band_in_HSE06_eV": [6.3, 6.3, 6.3, 0.0, 0.0, 0.0]}, "states": [{"charge": 1, "net_spin_μB": 0, "structure_in_HSE06": {"point_group_within_0.1_Å": "1", "in_words": "One F has 4 In at 2.22 to 2.43 Å, and lies on a site of O, which in the perfect crystal has 4 neighbours at a mean 2.18 Å.", "nearest_atoms_Å": ["F 0.00 0.00 0.00", "In -1.68 -1.10 -0.94", "In 1.39 1.59 -0.91", "In 1.40 -0.74 1.75", "In -1.28 1.56 1.36"]}, "Bader_charges_and_volumes_in_HSE06": "F -0.82 e and 12.6 Å³; the perfect host's In +1.97 e and 12.1 Å³; the perfect host's O -1.32 e and 13.6 Å³", "elastic_dipole_eV": {"HSE06": [2.6, 2.0, 2.2, -0.2, 0.4, 0.9], "DD-r²SCAN": [2.5, 1.9, 2.1, -0.2, 0.3, 0.8], "r²SCAN": [2.6, 2.0, 2.2, -0.2, 0.3, 0.8]}, "relaxation_volume_Å3": {"HSE06": 2.1, "DD-r²SCAN": 1.9, "r²SCAN": 2.2}, "relaxation_volume_with_the_Fermi_level_at_the_conduction_band_Å3": {"HSE06": 8.1, "DD-r²SCAN": 7.6, "r²SCAN": 7.6}, "slopes_of_the_formation_energy": {"meV_per_%_of_biaxial_strain": {"(0 0 1)": {"HSE06": -25, "DD-r²SCAN": -23, "r²SCAN": -24}, "(0 1 0)": {"HSE06": -29, "DD-r²SCAN": -27, "r²SCAN": -28}, "(1 0 0)": {"HSE06": -17, "DD-r²SCAN": -16, "r²SCAN": -17}}, "meV_per_%_of_strain_under_uniaxial_stress": {"[1 1 0]": {"HSE06": -20, "DD-r²SCAN": -18, "r²SCAN": -18}, "[1 -1 0]": {"HSE06": 3, "DD-r²SCAN": 2, "r²SCAN": 2}, "[1 0 -1]": {"HSE06": -5, "DD-r²SCAN": -6, "r²SCAN": -6}, "[1 0 1]": {"HSE06": -14, "DD-r²SCAN": -13, "r²SCAN": -13}, "[0 1 -1]": {"HSE06": -8, "DD-r²SCAN": -9, "r²SCAN": -8}, "[0 1 1]": {"HSE06": -3, "DD-r²SCAN": -2, "r²SCAN": -3}}}}], "agreement_of_the_methods": "Each of the defect's volumes and slopes has 3 methods. Of the 8 that aren't close to zero, they agree on every sign, and their range is a median 7% of the largest size.", "series_in_HSE06": {"hydrostatic_pressure": {"volume_change_%": [-1.5, 0.0, 1.5], "pressure_GPa": [2.66, 0.0, -2.47], "band_gap_eV": [2.734, 2.637, 2.543], "charge_+1": {"change_in_formation_energy_meV": [34, 0, -35], "the_same_at_the_conduction_band_meV": [131, 0, -129], "mean_distance_from_F_to_its_4_nearest_In_Å": [2.313, 2.326, 2.34]}}, "biaxial_strain_on_(0 0 1)_unless_another_is_named": {"strain_%": [-2.0, -1.0, 0.0, 1.0, 2.0], "stress_GPa": [-5.54, -2.7, 0.0, 2.56, 4.99], "volume_change_per_unit_strain": 1.02, "band_gap_eV": [2.72, 2.685, 2.637, 2.558, 2.467], "rise_of_the_valence_top_beyond_its_mean_slope_meV": [38, 15, 0, 13, 33], "charge_+1": {"plane": ["(1 0 0)", "(1 0 0)", null, "(0 1 0)", "(0 1 0)"], "change_in_formation_energy_meV": [63, 30, 0, -18, -33], "the_same_at_the_conduction_band_meV": [145, 77, 0, -98, -204], "mean_distance_from_F_to_its_4_nearest_In_Å": [2.313, 2.32, 2.326, 2.337, 2.348]}}, "uniaxial_stress_along_[1 1 0]_unless_another_is_named": {"strain_%": [-1.0, 0.0, 1.0], "stress_GPa": [-1.81, 0.0, 1.74], "volume_change_per_unit_strain": 0.35, "band_gap_eV": [2.654, 2.637, 2.612], "rise_of_the_valence_top_beyond_its_mean_slope_meV": [5, 0, 3], "charge_+1": {"direction": ["[1 -1 0]", null, "[1 1 0]"], "change_in_formation_energy_meV": [2, 0, -18], "the_same_at_the_conduction_band_meV": [18, 0, -44], "mean_distance_from_F_to_its_4_nearest_In_Å": [2.325, 2.326, 2.331]}}}, "run_times": ["HSE06 relaxation and search for lower states of the perfect supercell, in the DFT code (160 atoms): 33 s on one H200.", "HSE06 relaxation and search for lower states, in the DFT code (160 atoms): 31 s on one H200.", "HSE06 relaxations and searches for lower states under strain of the perfect supercell, in the DFT code (160 atoms): 53 s on one H100.", "HSE06 relaxations and searches for lower states under strain of the perfect supercell, in the DFT code, 4 runs (160 atoms): 62 to 111 s each on one H200.", "HSE06 relaxations and searches for lower states under strain, in the DFT code (160 atoms): 203 s on one H200.", "DD-r²SCAN relaxation and search for lower states of the perfect supercell, in the DFT code (160 atoms): 50 s on one H100.", "DD-r²SCAN relaxation and search for lower states, in the DFT code (160 atoms): 46 s on one H200.", "r²SCAN relaxation and search for lower states of the perfect supercell, in the DFT code (160 atoms): 91 s on 16 vCPUs (AMD EPYC).", "r²SCAN relaxation and search for lower states, in the DFT code (160 atoms): 83 s on 16 vCPUs (AMD EPYC)."]}